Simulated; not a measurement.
{"formula": "Na6UO6", "space_group": "R-3", "property": "orbital make-up of the electronic states", "method": {"name": "r²SCAN, with Löwdin's projections of the states", "program": "our DFT code", "known_error": "In our tests on 61 crystals, our DFT code and VASP agreed within 0.05 eV on a centre and 1 point on a share nine times in ten, but another choice of orbitals often changes a share by 10 to 60% of itself, and typically moves a centre by 0.1 eV, or by 0.3 for an early metal's d and 0.7 for a metal's p."}, "notes": ["Our DFT code projects the states on free atoms' orbitals, made orthogonal by Löwdin's method, and our own script averages over energy, so counts and shares are approximate.", "A shell's centre is the mean energy of the middle 80% of its filled states, over all its element's atoms, and its marks are the means around their 10% and 90% points. Its count includes its share of the bonds, so a formally empty shell has one too.", "What a shell has below the lowest energy that is counted, as in the 2s bands of N, O and F, is left out, so its count can be short.", "Energies are from the valence-band top, and states are counted down to −12 eV. A shell may have gaps between its marks, so its centre is a mean and needn't be a level. Weight in a distant band can pull a mark far out, and the centre too.", "In reality the 5f states of U are much changed by spin–orbit coupling and by correlation, which are left out, so their figures are only a rough guide.", "The shares of the highest filled and the lowest empty state are means over any states that are degenerate with them. Those within 0.3 eV can differ, since a flatter band nearby can outweigh that state.", "The rest of the states lies in shells that aren't named, such as most elements' outer s, or in no orbital, as between the atoms. Most metals' empty p shells aren't projected on, so their neighbours' counts and shares take in part of that weight.", "The d shell of U is wide enough to take in part of the neighbours' states, so its weight in the filled states can be too high.", "The remaining notes are on the crystal's structure and ground state.", "Where empty 5f levels set the gap, that in r²SCAN can be far narrower than a hybrid functional's, and we haven't tested it against measurement.", "With spin–orbit coupling a gap in r²SCAN is usually too narrow, so it needn't be nearer the real one than the gap without."], "values": {"filled_shells": {"U 6d": {"electrons_per_atom": 1.8, "centre_eV": -2.6, "lower_mark_eV": -2.9, "upper_mark_eV": -2.1}, "U 5f": {"electrons_per_atom": 2.5, "centre_eV": -1.33, "lower_mark_eV": -2.0, "upper_mark_eV": -0.2}, "O 2p": {"electrons_per_atom": 4.9, "centre_eV": -1.36, "lower_mark_eV": -2.7, "upper_mark_eV": -0.2}}, "shares_within_0.3_eV_of_the_valence_band_top_percent": {"O 2p": 85, "U 5f": 7, "the rest": 8}, "shares_within_0.3_eV_of_the_conduction_band_bottom_percent": {"U 5f": 99}, "shares_of_the_highest_filled_state_percent": {"O 2p": 82, "U 5f": 10, "the rest": 8}, "shares_of_the_lowest_empty_state_percent": {"U 5f": 99}}, "structure": {"cell": {"a": 9.054, "c": 7.691}, "sites": [["Na", "18f", 0.0411, 0.2602, 0.6692], ["U", "3a", 0, 0, 0], ["O", "18f", 0.0486, 0.2091, 0.1592]], "relaxed_in": "r²SCAN", "starting_structure": "a guess, made by putting other elements into another crystal's structure, and relaxing or resizing it with learned potentials"}, "ground_state": {"method": "r²SCAN", "program": "our DFT code", "energy_above_hull_meV_per_atom": 0, "magnetic_order": "none"}, "run_times": {"this_property": ["Our DFT code, r²SCAN single point with density of states (13 atoms, 5×5×5 k-mesh, 10×10×10 k-mesh for the density of states): 19 s on 16 vCPUs (Intel Xeon)."]}}